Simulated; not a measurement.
{"material": "Pm-3m ScPd₃(110) on Pna2₁ MgGeN₂(010)", "family": "metals on semiconductors and insulators", "design": {"substrate": "MgGeN2", "film": "ScPd3", "fit": 1}, "method": "One abrupt interface between two stoichiometric slabs in vacuum, at 0 K, with the film strained to the substrate. Indices are on the axes of each space group's standard setting. Each crystal was relaxed beforehand in r²SCAN+rVV10 in VASP. The learned potential PET-MAD ranked its faces and endings, and with D3 chose the arrangement, and but for magnetic metals and some other magnets set the film's thinning and inner displacements and each slab's far face, which DFT holds as they are. r²SCAN+rVV10 in our DFT code (PAW, 480 eV, dipole correction) relaxed up to 6 Å on each side of the interface, and the same atoms of each slab alone, for up to three pairs of endings. The values are those of the pair with the highest work of separation less the cost of its two cuts, which is the potential's less what the bare slabs gain in DFT. Band edges are those of the unstrained bulk crystals in HSE06, plus any spin–orbit shift from r²SCAN in VASP, lined up by the atoms' potentials in each slab's middle, and followed to the interface along any field there.", "check_against_measurements": {"summary": "The barriers were compared with published measurements on 249 pairs, whatever face was measured and with a pair's two barriers related by its measured gap, and were 0.45 eV off for electrons and 0.53 for holes (root mean square), with the largest misses on wide gaps. Their differences between two substrates under one metal beat predicting none, though for electrons only narrowly without the gaps of over 5 eV, but those between two metals on one substrate didn't: they were 0.44 eV off against 0.38, though 70% of those measured at 0.2 eV or more had the right sign. The works were compared with those of 62 pairs, mostly from liquid drops on ceramics or glass and then raised by 28% (the median by which the solid metals' calculated surface energies exceed their liquids' measured surface tensions), and were 0.76 J/m² too high on average, most of all on nitrides, SiC and diamond, and their differences were worse than predicting none (1.04 against 0.54 J/m²). The dipole is unchecked. Where two metals' barriers were calculated to differ by 0.65 eV or more, the measured difference was typically a third of that, so a ranking of metals is the calculation's, and may not hold in real contacts. The 25 electron barriers that were calculated at 0.6 eV or less, with 1.5 eV or more for holes, were 0.5 eV too low on average. About a fifth of the library was added after this comparison: most of its magnets, ordered alloys and semimetals, every crystal of over 24 atoms, and those with Pr, Nd or a noble gas. Eleven electron barriers with those metals, seven of them Cr's, were then 0.77 eV off, or 0.43 without Cr on BN, which was 2.2 eV too low. Three more were stopped unfinished.", "properties": {"electron barrier": {"bar": "missed, with an error in a change of substrate of 0.63 eV, against a bar of 0.40 and 1.31 for predicting no change", "least_change_taken_as_resolved": "0.65 eV"}, "hole barrier": {"bar": "missed, with an error in a change of substrate of 0.80 eV, against a bar of 0.40 and 1.71 for predicting no change", "least_change_taken_as_resolved": "0.8 eV"}}, "failed": {"a barrier's change between two metals on one substrate": "an error of 0.44 eV, against a bar of 0.40 and 0.38 for predicting no change", "work of separation": "an error in a change of 1.04 J/m², against a bar of 0.45 and 0.54 for predicting no change"}}, "known_limit": "Against measurements of liquid metals on crystals with a gap, this method's works of separation did worse than predicting no change. They are those of ideal, clean faces, and can be many times the measured ones, above all on diamond, SiC and nitrides.", "warnings": ["Nothing tests how far the two crystals would react in time, or whether this interface could be grown. Other faces, endings or oxygen contents can give very different values."], "substrate": {"formula": "MgGeN2", "space_group": "Pna2_1", "lattice_lengths_A": [5.491, 6.593, 5.162], "face": "(010)", "cells_in_the_ending": 1, "outer_planes_before_relaxing": "MgGeN₂, MgGeN₂ at 1.8 Å", "on_the_relaxed_bare_face": "each element's outermost atom lies at a depth of 0.0 Å for N, 0.1 Å for Mg and 0.4 Å for Ge", "hse06_gap_eV": 4.17, "r2scan_rvv10_gap_without_spin_orbit_coupling_eV": 3.33, "spin_orbit_coupling_included": true, "bare_ionisation_energy_eV": 6.5, "bare_electron_affinity_eV": 2.33}, "film": {"formula": "ScPd3", "space_group": "Pm-3m", "lattice_lengths_A": [3.966, 3.966, 3.966], "face": "(110)", "cells_in_the_ending": 1, "outer_planes_before_relaxing": "Pd, ScPd at 1.4 Å, Pd₂ at 2.8 Å (the cut goes through a plane of Pd₂, and leaves it partly filled, with Pd)", "on_the_relaxed_bare_face": "each element's outermost atom lies at a depth of 0.0 Å for Pd and 1.3 Å for Sc", "note": "The lattice lengths are the unstrained crystal's, and the bare levels the strained film's.", "bare_work_function_eV": 4.14}, "fit": "4 cells of ScPd₃(110) on 3 of MgGeN₂(010), with [1-10] along [100], in 85.0 Å² and 224 atoms; the film is strained by −2.1% and −2.4% in the plane and +2.3% along its normal", "values": {"electron_barrier_eV": 2.08, "hole_barrier_eV": 2.08, "work_of_separation_J_per_m2": 2.38, "shortest_distance_across_A": 2.04, "interface_dipole_eV": -0.27}, "standard_errors": {"work_of_separation_J_per_m2": 0.06, "electron_barrier_eV": 0.06, "hole_barrier_eV": 0.06, "interface_dipole_eV": 0.04, "shortest_distance_across_A": 0.01}, "definitions": {"electron_barrier_eV": "The substrate's conduction edge less the Fermi level.", "hole_barrier_eV": "The Fermi level less the substrate's valence edge.", "work_of_separation_J_per_m2": "The energy to part the interface into two relaxed slabs, with the film still strained.", "shortest_distance_across_A": "The shortest distance between an atom of the substrate and one of the film.", "interface_dipole_eV": "How far joining raises the film's levels against the substrate's, from where a common vacuum level puts them.", "standard_errors": "Rough allowances for tied endings, a field in a slab, charge in r²SCAN's bands or a semimetal's gap on the k-mesh. They aren't statistical, and leave out the method's own error."}, "search": ["the learned potential PET-MAD, with D3's dispersion, relaxed 64 placings of 6 pairs of endings, and has a work of separation of 2.45 J/m² for this one", "MgGeN₂ ends, before relaxing and in one cell of its face, in MgGeN₂, MgGeN₂ at 1.8 Å", "ScPd₃ ends, before relaxing and in one cell of its face, in Pd, ScPd at 1.4 Å, Pd₂ at 2.8 Å (the cut goes through a plane of Pd₂, and leaves it partly filled, with Pd)"], "other_endings": ["in the same DFT with MgGeN₂ ending in another arrangement of the same planes, which ranks 0.03 J/m² behind: electron barrier 1.96 eV, hole barrier 2.21 eV, dipole −0.18 eV and work of separation 2.26 J/m², with a bare ionisation energy of 6.53 eV for MgGeN₂ and Sc–N nearest across (its joined cell's furthest atom, of Pd, moved 0.61 Å)", "in the same DFT with MgGeN₂ ending in another arrangement of the same planes and ScPd₃ ending in Pd₂, ScPd at 1.4 Å, Pd₂ at 2.8 Å, which ranks 0.12 J/m² behind: electron barrier 1.97 eV, hole barrier 2.20 eV, dipole +0.18 eV and work of separation 1.98 J/m², with a bare ionisation energy of 6.53 eV for MgGeN₂, a bare work function of 4.51 eV for ScPd₃ and Pd–N nearest across (its joined cell's furthest atom, of Pd, moved 0.35 Å)", "another pair of endings ties with the first, in this ranking or in the potential's alone, so its values could have come first"], "bonding": "shortest distance across 2.04 Å (Sc–N, the film's atom first); contacts within 1.17 times their covalent radii and 0.7 Å of both atoms' shortest: Sc–N 3.5 per nm² at 2.04–2.20 Å, Pd–N 4.7 per nm² at 2.19–2.30 Å, Pd–Ge 4.7 per nm² at 2.48–2.79 Å, Pd–Mg 7.1 per nm² at 2.66–2.90 Å, Sc–Ge 2.4 per nm² at 2.77–3.05 Å", "structure": {"cell_A": [[0.0, 5.491, 0.0], [-15.485, 0.0, 0.0], [0.0, 0.0, 48.0]], "symbols": "N Mg Ge N N Ge Mg N N Mg Ge N N Ge Mg N N Mg Ge N N Ge Mg N N Mg Ge N N Ge Mg N N Mg Ge N N Ge Mg N N Mg Ge N N Ge Mg N N Mg Ge N N Ge Mg N N Mg Ge N N Ge Mg N N Mg Ge N N Ge Mg N N Mg Ge N N Ge Mg N N Mg Ge N N Ge Mg N N Mg Ge N N Ge Mg N N Mg Ge N N Ge Mg N N Mg Ge N N Ge Mg N N Mg Ge N N Ge Mg N N Mg Ge N N Ge Mg N N Mg Ge N N Ge Mg N N Mg Ge N N Ge Mg N Pd Sc Pd Pd Pd Sc Pd Pd Pd Sc Pd Pd Pd Sc Pd Pd Pd Sc Pd Pd Pd Sc Pd Pd Pd Sc Pd Pd Pd Sc Pd Pd Pd Sc Pd Pd Pd Sc Pd Pd Pd Sc Pd Pd Pd Sc Pd Pd Pd Sc Pd Pd Pd Sc Pd Pd Pd Sc Pd Pd Pd Sc Pd Pd Pd Sc Pd Pd Pd Sc Pd Pd Pd Sc Pd Pd Pd Sc Pd Pd", "substrate_atoms": 144, "positions_from_the_learned_potential_A": [[-9.66, 3.07, 7.22], [-5.22, 4.94, 7.37], [-8.0, 3.32, 7.64], [-7.23, 4.95, 7.51], [-7.24, 2.19, 8.88], [-7.79, 0.42, 8.99], [-5.18, 2.27, 8.97], [-9.64, 0.33, 9.11], [-7.06, 5.18, 10.53], [-7.74, 3.22, 10.67], [-5.2, 5.09, 10.66], [-9.85, 3.3, 10.77], [-9.84, 0.55, 12.18], [-5.2, 2.34, 12.29], [-7.74, 0.47, 12.31], [-7.06, 2.42, 12.41], [-9.64, 3.08, 13.83], [-5.16, 5.02, 13.93], [-7.78, 3.15, 13.95], [-7.25, 4.94, 14.07], [-7.25, 2.2, 15.47], [-7.78, 0.4, 15.59], [-5.16, 2.28, 15.61], [-9.64, 0.33, 15.71], [-7.06, 5.16, 17.12], [-7.74, 3.21, 17.23], [-5.2, 5.09, 17.25], [-9.84, 3.3, 17.36], [-9.84, 0.55, 18.77], [-5.2, 2.34, 18.88], [-7.74, 0.47, 18.9], [-7.06, 2.42, 19.01], [-9.64, 3.08, 20.42], [-5.16, 5.02, 20.53], [-7.78, 3.15, 20.54], [-7.25, 4.94, 20.66], [-7.25, 2.2, 22.07], [-7.78, 0.41, 22.16], [-5.16, 2.28, 22.18], [-9.63, 0.34, 22.27], [-7.07, 5.17, 23.71], [-7.75, 3.21, 23.85], [-5.21, 5.09, 23.85], [-9.85, 3.29, 23.9], [-9.84, 0.58, 25.29], [-5.24, 2.36, 25.44], [-7.77, 0.49, 25.46], [-7.14, 2.45, 25.72], [-4.5, 3.07, 7.22], [-0.06, 4.94, 7.37], [-2.83, 3.32, 7.64], [-2.07, 4.95, 7.51], [-2.08, 2.19, 8.88], [-2.63, 0.42, 8.99], [-0.02, 2.27, 8.97], [-4.48, 0.33, 9.11], [-1.9, 5.18, 10.53], [-2.58, 3.22, 10.67], [-0.04, 5.09, 10.66], [-4.68, 3.3, 10.77], [-4.67, 0.55, 12.18], [-0.04, 2.34, 12.29], [-2.58, 0.47, 12.31], [-1.9, 2.42, 12.41], [-4.48, 3.08, 13.83], [-0.0, 5.02, 13.93], [-2.62, 3.15, 13.95], [-2.09, 4.94, 14.07], [-2.09, 2.2, 15.47], [-2.62, 0.4, 15.59], [-0.0, 2.28, 15.61], [-4.48, 0.33, 15.71], [-1.9, 5.16, 17.12], [-2.58, 3.21, 17.23], [-0.04, 5.09, 17.25], [-4.67, 3.3, 17.36], [-4.67, 0.55, 18.77], [-0.04, 2.34, 18.88], [-2.58, 0.47, 18.9], [-1.9, 2.42, 19.01], [-4.48, 3.08, 20.42], [-0.0, 5.02, 20.53], [-2.62, 3.15, 20.54], [-2.1, 4.94, 20.68], [-2.11, 2.2, 22.09], [-2.63, 0.4, 22.21], [-0.02, 2.27, 22.16], [-4.48, 0.33, 22.31], [-1.9, 5.19, 23.78], [-2.53, 3.2, 23.92], [-0.04, 5.12, 23.82], [-4.68, 3.3, 23.92], [-4.7, 0.57, 25.37], [-15.38, 2.4, 25.44], [-2.61, 0.54, 25.59], [-1.75, 2.36, 25.82], [-14.82, 3.07, 7.22], [-10.38, 4.94, 7.37], [-13.16, 3.32, 7.64], [-12.39, 4.95, 7.51], [-12.4, 2.19, 8.88], [-12.95, 0.42, 8.99], [-10.34, 2.27, 8.97], [-14.8, 0.33, 9.11], [-12.22, 5.18, 10.53], [-12.9, 3.22, 10.67], [-10.37, 5.09, 10.66], [-15.01, 3.3, 10.77], [-15.0, 0.55, 12.18], [-10.36, 2.34, 12.29], [-12.9, 0.47, 12.31], [-12.22, 2.42, 12.41], [-14.8, 3.08, 13.83], [-10.32, 5.02, 13.93], [-12.94, 3.15, 13.95], [-12.42, 4.94, 14.07], [-12.42, 2.2, 15.47], [-12.94, 0.4, 15.59], [-10.32, 2.28, 15.61], [-14.8, 0.33, 15.71], [-12.22, 5.16, 17.12], [-12.9, 3.21, 17.23], [-10.36, 5.09, 17.25], [-15.0, 3.3, 17.36], [-15.0, 0.55, 18.77], [-10.36, 2.34, 18.88], [-12.9, 0.47, 18.9], [-12.22, 2.42, 19.01], [-14.8, 3.08, 20.42], [-10.32, 5.02, 20.53], [-12.94, 3.15, 20.54], [-12.42, 4.94, 20.65], [-12.42, 2.18, 22.05], [-12.96, 0.4, 22.16], [-10.33, 2.26, 22.17], [-14.81, 0.34, 22.28], [-12.21, 5.13, 23.67], [-12.9, 3.19, 23.83], [-10.36, 5.08, 23.78], [-15.01, 3.32, 23.87], [-14.87, 0.59, 25.28], [-10.4, 2.4, 25.45], [-12.8, 0.44, 25.45], [-12.24, 2.39, 25.64], [-10.49, 4.04, 40.78], [-8.56, 2.63, 39.52], [-8.56, 5.44, 39.45], [-10.5, 1.29, 38.1], [-10.49, 4.03, 38.07], [-8.56, 5.39, 36.66], [-8.56, 2.63, 36.67], [-10.5, 4.02, 35.25], [-10.5, 1.28, 35.25], [-8.56, 2.65, 33.82], [-8.56, 5.4, 33.82], [-10.53, 1.28, 32.36], [-10.53, 4.01, 32.36], [-8.63, 5.4, 30.99], [-8.58, 2.65, 30.94], [-10.46, 4.0, 29.45], [-10.42, 1.31, 29.37], [-8.2, 2.69, 27.62], [-8.35, 0.0, 28.16], [-10.33, 4.51, 26.82], [-14.37, 4.04, 40.78], [-12.43, 2.63, 39.52], [-12.43, 5.44, 39.45], [-14.37, 1.29, 38.1], [-14.36, 4.03, 38.07], [-12.43, 5.39, 36.66], [-12.43, 2.63, 36.67], [-14.37, 4.02, 35.25], [-14.37, 1.28, 35.25], [-12.43, 2.65, 33.82], [-12.43, 5.4, 33.82], [-14.33, 1.28, 32.37], [-14.32, 4.02, 32.37], [-12.42, 5.38, 30.91], [-12.44, 2.61, 30.81], [-14.44, 3.99, 29.47], [-14.49, 1.27, 29.41], [-12.5, 2.77, 27.63], [-12.47, 0.01, 28.19], [-14.63, 4.37, 26.82], [-2.75, 4.04, 40.78], [-0.81, 2.63, 39.52], [-0.82, 5.44, 39.45], [-2.75, 1.29, 38.1], [-2.75, 4.03, 38.07], [-0.82, 5.39, 36.66], [-0.82, 2.63, 36.67], [-2.75, 4.02, 35.25], [-2.75, 1.28, 35.25], [-0.82, 2.65, 33.82], [-0.82, 5.4, 33.82], [-2.73, 1.28, 32.47], [-2.73, 4.03, 32.45], [-0.75, 5.38, 30.99], [-0.78, 2.66, 31.02], [-2.76, 4.01, 29.68], [-2.72, 1.3, 29.75], [-1.07, 2.56, 27.95], [-1.15, 5.4, 28.11], [-3.17, 3.71, 26.75], [-6.62, 4.04, 40.78], [-4.68, 2.63, 39.52], [-4.69, 5.44, 39.45], [-6.62, 1.29, 38.1], [-6.62, 4.03, 38.07], [-4.69, 5.39, 36.66], [-4.69, 2.63, 36.67], [-6.62, 4.02, 35.25], [-6.62, 1.28, 35.25], [-4.69, 2.65, 33.82], [-4.69, 5.4, 33.82], [-6.66, 1.28, 32.43], [-6.66, 4.03, 32.42], [-4.7, 5.4, 31.03], [-4.7, 2.66, 31.1], [-6.61, 4.05, 29.61], [-6.61, 1.3, 29.63], [-4.71, 2.6, 28.45], [-4.49, 0.05, 28.24], [-6.17, 4.24, 26.83]], "relaxed_positions_A": [[-9.66, 3.07, 7.22], [-5.22, 4.94, 7.37], [-8.0, 3.32, 7.64], [-7.23, 4.95, 7.51], [-7.24, 2.19, 8.88], [-7.79, 0.42, 8.99], [-5.18, 2.27, 8.97], [-9.64, 0.33, 9.11], [-7.06, 5.18, 10.53], [-7.74, 3.22, 10.67], [-5.2, 5.09, 10.66], [-9.85, 3.3, 10.77], [-9.84, 0.55, 12.18], [-5.2, 2.34, 12.29], [-7.74, 0.47, 12.31], [-7.06, 2.42, 12.41], [-9.64, 3.08, 13.83], [-5.16, 5.02, 13.93], [-7.78, 3.15, 13.95], [-7.25, 4.94, 14.07], [-7.25, 2.2, 15.47], [-7.78, 0.4, 15.59], [-5.16, 2.28, 15.61], [-9.64, 0.33, 15.71], [-7.06, 5.16, 17.12], [-7.74, 3.21, 17.23], [-5.2, 5.09, 17.25], [-9.84, 3.3, 17.36], [-9.84, 0.55, 18.77], [-5.2, 2.34, 18.88], [-7.74, 0.47, 18.9], [-7.06, 2.42, 19.01], [-9.64, 3.08, 20.42], [-5.16, 5.02, 20.53], [-7.78, 3.15, 20.54], [-7.25, 4.94, 20.66], [-7.25, 2.2, 22.07], [-7.77, 0.41, 22.17], [-5.15, 2.28, 22.2], [-9.63, 0.34, 22.27], [-7.07, 5.17, 23.72], [-7.76, 3.21, 23.86], [-5.2, 5.09, 23.86], [-9.85, 3.3, 23.91], [-9.85, 0.58, 25.3], [-5.24, 2.35, 25.5], [-7.78, 0.48, 25.47], [-7.17, 2.45, 25.73], [-4.5, 3.07, 7.22], [-0.06, 4.94, 7.37], [-2.83, 3.32, 7.64], [-2.07, 4.95, 7.51], [-2.08, 2.19, 8.88], [-2.63, 0.42, 8.99], [-0.02, 2.27, 8.97], [-4.48, 0.33, 9.11], [-1.9, 5.18, 10.53], [-2.58, 3.22, 10.67], [-0.04, 5.09, 10.66], [-4.68, 3.3, 10.77], [-4.67, 0.55, 12.18], [-0.04, 2.34, 12.29], [-2.58, 0.47, 12.31], [-1.9, 2.42, 12.41], [-4.48, 3.08, 13.83], [-0.0, 5.02, 13.93], [-2.62, 3.15, 13.95], [-2.09, 4.94, 14.07], [-2.09, 2.2, 15.47], [-2.62, 0.4, 15.59], [-0.0, 2.28, 15.61], [-4.48, 0.33, 15.71], [-1.9, 5.16, 17.12], [-2.58, 3.21, 17.23], [-0.04, 5.09, 17.25], [-4.67, 3.3, 17.36], [-4.67, 0.55, 18.77], [-0.04, 2.34, 18.88], [-2.58, 0.47, 18.9], [-1.9, 2.42, 19.01], [-4.48, 3.08, 20.42], [-0.0, 5.02, 20.53], [-2.62, 3.15, 20.54], [-2.09, 4.94, 20.68], [-2.11, 2.2, 22.09], [-2.63, 0.4, 22.21], [-0.02, 2.28, 22.17], [-4.48, 0.32, 22.31], [-1.9, 5.19, 23.78], [-2.53, 3.2, 23.94], [-0.03, 5.12, 23.83], [-4.68, 3.3, 23.97], [-4.67, 0.58, 25.35], [-15.37, 2.39, 25.46], [-2.6, 0.54, 25.6], [-1.74, 2.39, 25.83], [-14.82, 3.07, 7.22], [-10.38, 4.94, 7.37], [-13.16, 3.32, 7.64], [-12.39, 4.95, 7.51], [-12.4, 2.19, 8.88], [-12.95, 0.42, 8.99], [-10.34, 2.27, 8.97], [-14.8, 0.33, 9.11], [-12.22, 5.18, 10.53], [-12.9, 3.22, 10.67], [-10.37, 5.09, 10.66], [-15.01, 3.3, 10.77], [-15.0, 0.55, 12.18], [-10.36, 2.34, 12.29], [-12.9, 0.47, 12.31], [-12.22, 2.42, 12.41], [-14.8, 3.08, 13.83], [-10.32, 5.02, 13.93], [-12.94, 3.15, 13.95], [-12.42, 4.94, 14.07], [-12.42, 2.2, 15.47], [-12.94, 0.4, 15.59], [-10.32, 2.28, 15.61], [-14.8, 0.33, 15.71], [-12.22, 5.16, 17.12], [-12.9, 3.21, 17.23], [-10.36, 5.09, 17.25], [-15.0, 3.3, 17.36], [-15.0, 0.55, 18.77], [-10.36, 2.34, 18.88], [-12.9, 0.47, 18.9], [-12.22, 2.42, 19.01], [-14.8, 3.08, 20.42], [-10.32, 5.02, 20.53], [-12.94, 3.15, 20.54], [-12.42, 4.94, 20.65], [-12.42, 2.19, 22.06], [-12.96, 0.41, 22.16], [-10.33, 2.27, 22.18], [-14.81, 0.34, 22.28], [-12.21, 5.14, 23.68], [-12.89, 3.2, 23.84], [-10.36, 5.09, 23.78], [-14.99, 3.31, 23.89], [-14.86, 0.57, 25.29], [-10.39, 2.41, 25.48], [-12.79, 0.45, 25.46], [-12.25, 2.41, 25.67], [-10.5, 4.05, 40.79], [-8.57, 2.63, 39.53], [-8.57, 5.44, 39.46], [-10.51, 1.29, 38.11], [-10.5, 4.03, 38.08], [-8.57, 5.39, 36.68], [-8.57, 2.64, 36.68], [-10.51, 4.02, 35.26], [-10.51, 1.28, 35.26], [-8.57, 2.65, 33.83], [-8.57, 5.4, 33.83], [-10.54, 1.28, 32.36], [-10.55, 4.01, 32.36], [-8.63, 5.41, 31.0], [-8.61, 2.66, 30.93], [-10.47, 4.0, 29.44], [-10.42, 1.31, 29.32], [-8.18, 2.65, 27.63], [-8.34, -0.02, 28.13], [-10.32, 4.51, 26.83], [-14.38, 4.05, 40.79], [-12.44, 2.63, 39.53], [-12.44, 5.44, 39.46], [-14.38, 1.29, 38.11], [-14.38, 4.03, 38.08], [-12.44, 5.39, 36.68], [-12.44, 2.64, 36.68], [-14.38, 4.02, 35.26], [-14.38, 1.28, 35.26], [-12.44, 2.65, 33.83], [-12.44, 5.4, 33.83], [-14.34, 1.28, 32.37], [-14.32, 4.01, 32.37], [-12.43, 5.38, 30.92], [-12.45, 2.59, 30.79], [-14.44, 4.01, 29.46], [-14.52, 1.28, 29.35], [-12.48, 2.74, 27.67], [-12.48, -0.01, 28.18], [-14.62, 4.35, 26.81], [-2.76, 4.05, 40.79], [-0.82, 2.63, 39.53], [-0.83, 5.44, 39.46], [-2.76, 1.29, 38.11], [-2.76, 4.03, 38.08], [-0.83, 5.39, 36.68], [-0.83, 2.64, 36.68], [-2.76, 4.02, 35.26], [-2.76, 1.28, 35.26], [-0.83, 2.65, 33.83], [-0.83, 5.4, 33.83], [-2.74, 1.28, 32.46], [-2.74, 4.02, 32.42], [-0.77, 5.39, 31.0], [-0.78, 2.66, 30.99], [-2.77, 4.03, 29.64], [-2.71, 1.3, 29.71], [-1.1, 2.58, 27.93], [-1.17, 5.4, 28.04], [-3.18, 3.73, 26.78], [-6.63, 4.05, 40.79], [-4.7, 2.63, 39.53], [-4.7, 5.44, 39.46], [-6.63, 1.29, 38.11], [-6.63, 4.03, 38.08], [-4.7, 5.39, 36.68], [-4.7, 2.64, 36.68], [-6.63, 4.02, 35.26], [-6.63, 1.28, 35.26], [-4.7, 2.65, 33.83], [-4.7, 5.4, 33.83], [-6.67, 1.28, 32.43], [-6.67, 4.02, 32.41], [-4.71, 5.4, 31.04], [-4.71, 2.65, 31.1], [-6.62, 4.07, 29.6], [-6.66, 1.32, 29.64], [-4.71, 2.59, 28.49], [-4.56, 0.04, 28.25], [-6.2, 4.19, 26.85]], "largest_force_eV_per_A": 0.028}, "run_times": ["structure search with the learned potential PET-MAD and D3 (224 atoms): 869 s on 16 vCPUs (AMD EPYC).", "r²SCAN+rVV10 potentials and edges of a bulk crystal in our DFT code (16 atoms): 9 s on 16 vCPUs (AMD EPYC).", "HSE06 band edges of a bulk crystal in our DFT code (16 atoms): 14 s on 16 vCPUs (AMD EPYC).", "r²SCAN+rVV10 relaxation of a slab in our DFT code, 7 runs (80 to 224 atoms): 128 to 1,819 s each on 16 vCPUs (AMD EPYC, Intel Xeon).", "r²SCAN+rVV10 single point of a slab in our DFT code, 7 runs (80 to 224 atoms): 121 to 1,434 s each on 16 vCPUs (Intel Xeon)."]}